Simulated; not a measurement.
{"property": "how strain changes a point defect's energies", "host": "silicon", "formula": "Si", "defect": "B on a site of Si paired with Zn on a site of Si", "symbol": "B_Si–Zn_Si", "method": "Plane-wave PAW DFT, in a supercell of 256 sites with one k-point away from Γ, Gaussian smearing of 0.01 eV and no symmetry, at 0 K and without vibrations, dispersion or spin–orbit coupling. Each charge starts from its own lowest site, structure and spin, which a search of many sites, rebonded shapes and random moves had found in r²SCAN and HSE06, without strain and with an older build. Other low shapes or spins were tried again here, and any that came lower was taken. HSE06 relaxed the atoms to 0.005 eV/Å without strain, and to 0.01 at each strain of the series. DD-r²SCAN and r²SCAN each moved the atoms again, without strain. Each method has its own lattice and elastic constants, and its cutoff's middle is 390 eV in HSE06, 450 eV in DD-r²SCAN and 450 eV in r²SCAN. DD-r²SCAN is a dielectric-dependent global hybrid on r²SCAN, whose 8.5% of exact exchange is the inverse of r²SCAN's optical permittivity. G₀W₀ gives only the slope of the host's gap, on r²SCAN's orbitals and lattice and among 6×6×6 k-points, and warned that its gap or screening isn't converged. Each relaxed cell was searched for lower electronic states, with an open shell's net spin held. A strained one starts from the unstrained structure and magnetic order, so another form may come lower under strain. Dipoles come from the stress less the perfect supercell's, averaged over the defect's own symmetry. Charged formation energies have Kumagai and Oba's correction, with r²SCAN's static permittivity and its slope in the strain. Their dipoles take the band edge's own slope, in place of the program's estimated offset.", "known_error": "Against measurements, and as a share of their mean size, HSE06 missed the volumes of 12 dopants in Si, Ge, GaAs and diamond by 20% on average, the pressure shifts of 16 levels in Si, Ge, GaAs and InP by 19%, and the traceless dipoles of 6 defects in Si and diamond by 26%, with every clear sign right. Most of those levels' shifts are largely the band's own. No other host was checked, and so no oxide or nitride.", "definitions": "Strain and stress are positive in tension. The conventional cell's a lies along x and its b in the plane of x and y, and tensors are listed as xx, yy, zz, yz, xz and xy. The elastic dipole is minus the formation energy's slope in the strain, with the atoms' chemical potentials fixed. The relaxation volume is that energy's slope in the pressure, where 1 Å³ is 6.24 meV/GPa. It's the crystal's change of volume at a fixed number of sites. An atom's listed neighbours are only its nearest, and may leave out bonds that are over about a tenth longer. A charged defect's values depend on where its electrons go, and have the Fermi level tied to the valence band's top unless they name the conduction band. Where a strain splits either edge, dipoles and slopes take its mean, while the series takes the highest valence state and the lowest conduction one. Under biaxial strain the crystal is a film on the named plane with a free face, and under uniaxial stress a bar along the named direction with free sides, both by linear elasticity. Planes or directions that are alike in HSE06 are listed apart where another method tells them apart. They may be alike only by chance. Otherwise that method's state has less symmetry, or a slight distortion was averaged away in HSE06, and then which of them is singled out is arbitrary. Slopes are for the printed orientation under each equivalent plane or direction. The series takes at each sign the one that lowers the energy most, as if the defect could turn. Each charge is oriented and turned by itself, so the difference of two charges' printed slopes needn't be a level's.", "notes": ["At the charge 0: Another spin lay close in the search, so the spin is uncertain.", "At the charge -2: In the search this pair lay above its separated parts at every Fermi level, so it isn't bound, and would last only while they can't move.", "At a biaxial strain of -2% in HSE06, the charge 0 may have changed its form, as an atom moved 0.32 Å."], "host_crystal": {"space_group": "Fd-3m", "a_b_c_Å": {"HSE06": [5.439, 5.439, 5.439], "DD-r²SCAN": [5.438, 5.438, 5.438], "r²SCAN": [5.444, 5.444, 5.444]}, "volume_per_atom_Å3": {"HSE06": 20.11, "DD-r²SCAN": 20.1, "r²SCAN": 20.17}, "bulk_modulus_GPa": {"HSE06": 98, "DD-r²SCAN": 99, "r²SCAN": 97}, "elastic_constants_in_HSE06_GPa": {"C11": 169, "C12": 63, "C44": 81}, "band_gap_eV": {"HSE06": 1.14, "DD-r²SCAN": 1.13, "r²SCAN": 0.77}, "gap_under_pressure_meV_per_GPa": {"HSE06": -17.8, "DD-r²SCAN": -17.0, "r²SCAN": -17.7, "G₀W₀": -15.4}, "dipole_to_add_per_unit_charge_for_the_conduction_band_in_HSE06_eV": [-1.7, -1.7, -1.7, 0.0, 0.0, 0.0]}, "states": [{"charge": 0, "net_spin_μB": 1, "structure_in_HSE06": {"point_group_within_0.04_Å": "m", "in_words": "One B has 3 Si at 2.04 Å, and lies 0.49 Å from a site of Si, which in the perfect crystal has 4 neighbours at a mean 2.35 Å. One Zn has 3 Si at 2.36 to 2.48 Å, and lies on a site of Si, which in the perfect crystal has 4 neighbours at a mean 2.35 Å. The largest moments, in μB, are 0.23 on Si and 0.14 on Zn.", "nearest_atoms_Å": ["B -0.84 0.84 -0.88", "Zn 0.84 -0.84 0.88", "Si -1.81 -0.68 -1.83", "Si 0.68 1.81 -1.83", "Si -1.80 1.80 0.64", "Si -0.64 -2.22 2.09", "Si 2.22 0.64 2.09", "Si 2.21 -2.21 -0.67"]}, "Bader_charges_and_volumes_in_HSE06": "B -1.62 e and 20.6 Å³; Zn +0.21 e and 19.4 Å³", "elastic_dipole_eV": {"HSE06": [-3.4, -3.4, -6.5, -0.5, 0.5, 2.9], "DD-r²SCAN": [-3.9, -3.9, -7.1, -0.5, 0.5, 3.1], "r²SCAN": [-4.6, -4.6, -7.8, -0.1, 0.1, 3.4]}, "relaxation_volume_Å3": {"HSE06": -7.2, "DD-r²SCAN": -8.1, "r²SCAN": -9.4}, "slopes_of_the_formation_energy": {"meV_per_%_of_biaxial_strain": {"(0 0 1)": {"HSE06": 19, "DD-r²SCAN": 26, "r²SCAN": 35}, "(0 1 0), (1 0 0)": {"HSE06": 74, "DD-r²SCAN": 82, "r²SCAN": 90}}, "meV_per_%_of_strain_under_uniaxial_stress": {"[1 1 0]": {"HSE06": -22, "DD-r²SCAN": -20, "r²SCAN": -20}, "[1 -1 0]": {"HSE06": 40, "DD-r²SCAN": 45, "r²SCAN": 53}, "[1 0 -1], [0 1 1]": {"HSE06": 40, "DD-r²SCAN": 44, "r²SCAN": 44}, "[1 0 1], [0 1 -1]": {"HSE06": 29, "DD-r²SCAN": 33, "r²SCAN": 41}}}}, {"charge": -1, "net_spin_μB": 0, "structure_in_HSE06": {"point_group_within_0.04_Å": "3m", "in_words": "One Zn has 3 Si at 2.35 Å, and lies 0.17 Å from a site of Si, which in the perfect crystal has 4 neighbours at a mean 2.35 Å. One B has 3 Si at 2.04 Å, and lies 0.50 Å from a site of Si, which in the perfect crystal has 4 neighbours at a mean 2.35 Å.", "nearest_atoms_Å": ["B -0.87 0.87 0.87", "Zn 0.87 -0.87 -0.87", "Si 0.66 1.82 1.82", "Si -1.82 1.82 -0.66", "Si -1.82 -0.66 1.82", "Si -0.66 -2.13 -2.13", "Si 2.13 0.66 -2.13", "Si 2.13 -2.13 0.66"]}, "Bader_charges_and_volumes_in_HSE06": "Zn +0.21 e and 18.8 Å³; B -1.60 e and 20.6 Å³", "elastic_dipole_eV": {"HSE06": [-4.7, -4.7, -4.7, -1.6, 1.6, 1.6], "DD-r²SCAN": [-5.1, -5.1, -5.1, -1.7, 1.7, 1.7], "r²SCAN": [-5.5, -5.5, -5.5, -2.0, 2.0, 2.0]}, "relaxation_volume_Å3": {"HSE06": -7.6, "DD-r²SCAN": -8.3, "r²SCAN": -9.1}, "relaxation_volume_with_the_Fermi_level_at_the_conduction_band_Å3": {"HSE06": -4.8, "DD-r²SCAN": -5.5, "r²SCAN": -6.2}, "slopes_of_the_formation_energy": {"meV_per_%_of_biaxial_strain": {"(0 0 1), (0 1 0), (1 0 0)": {"HSE06": 59, "DD-r²SCAN": 65, "r²SCAN": 69}}, "meV_per_%_of_strain_under_uniaxial_stress": {"[1 1 0], [1 0 1], [0 1 -1]": {"HSE06": 10, "DD-r²SCAN": 12, "r²SCAN": 12}, "[1 -1 0], [1 0 -1], [0 1 1]": {"HSE06": 45, "DD-r²SCAN": 49, "r²SCAN": 53}}}}, {"charge": -2, "net_spin_μB": 1, "structure_in_HSE06": {"point_group_within_0.04_Å": "3m", "in_words": "One Zn has 3 Si at 2.40 Å and 1 B at 2.41 Å, and lies 0.23 Å from a site of Si, which in the perfect crystal has 4 neighbours at a mean 2.35 Å. One B has 3 Si at 2.03 Å and 1 Zn at 2.41 Å, and lies 0.29 Å from a site of Si, which in the perfect crystal has 4 neighbours at a mean 2.35 Å. The largest moments, in μB, are 0.30 on B and 0.14 on Zn.", "nearest_atoms_Å": ["B -0.69 0.69 0.70", "Zn 0.69 -0.69 -0.70", "Si 0.69 1.75 1.75", "Si -1.75 1.75 -0.69", "Si -1.75 -0.69 1.75", "Si -0.56 -2.14 -2.14", "Si 2.14 0.56 -2.14", "Si 2.14 -2.14 0.56"]}, "Bader_charges_and_volumes_in_HSE06": "Zn +0.27 e and 17.1 Å³; B -1.68 e and 19.2 Å³", "elastic_dipole_eV": {"HSE06": [-7.8, -7.8, -7.8, -1.4, 1.4, 1.4], "DD-r²SCAN": [-8.2, -8.2, -8.2, -1.4, 1.4, 1.4], "r²SCAN": [-8.4, -8.4, -8.4, -1.5, 1.5, 1.5]}, "relaxation_volume_Å3": {"HSE06": -12.8, "DD-r²SCAN": -13.3, "r²SCAN": -13.9}, "relaxation_volume_with_the_Fermi_level_at_the_conduction_band_Å3": {"HSE06": -7.1, "DD-r²SCAN": -7.9, "r²SCAN": -8.3}, "slopes_of_the_formation_energy": {"meV_per_%_of_biaxial_strain": {"(0 0 1), (0 1 0), (1 0 0)": {"HSE06": 99, "DD-r²SCAN": 104, "r²SCAN": 107}}, "meV_per_%_of_strain_under_uniaxial_stress": {"[1 1 0], [1 0 1], [0 1 -1]": {"HSE06": 31, "DD-r²SCAN": 33, "r²SCAN": 34}, "[1 -1 0], [1 0 -1], [0 1 1]": {"HSE06": 61, "DD-r²SCAN": 64, "r²SCAN": 66}}}}], "levels": [{"transition": "(0/-1)", "above_the_valence_band_eV": {"HSE06": 0.24, "DD-r²SCAN": 0.23, "r²SCAN": 0.1}, "growth_of_its_distance_from_the_valence_band_meV_per_GPa": {"HSE06": -2, "DD-r²SCAN": -1, "r²SCAN": 2}, "growth_of_its_distance_from_the_conduction_band_meV_per_GPa": {"HSE06": -15, "DD-r²SCAN": -16, "r²SCAN": -20}}, {"transition": "(-1/-2)", "above_the_valence_band_eV": {"HSE06": 0.82, "DD-r²SCAN": 0.75, "r²SCAN": 0.58}, "growth_of_its_distance_from_the_valence_band_meV_per_GPa": {"HSE06": -32, "DD-r²SCAN": -32, "r²SCAN": -30}, "growth_of_its_distance_from_the_conduction_band_meV_per_GPa": {"HSE06": 15, "DD-r²SCAN": 15, "r²SCAN": 13}}], "agreement_of_the_methods": "Each of the defect's volumes and slopes has 3 methods. Of the 20 that aren't close to zero, they agree on every sign, and their range is a median 16% of the largest size. They agree on the order of the charges' volumes.", "series_in_HSE06": {"hydrostatic_pressure": {"volume_change_%": [-1.5, 0.0, 1.5], "pressure_GPa": [1.52, 0.0, -1.42], "band_gap_eV": [1.109, 1.136, 1.162], "charge_0": {"change_in_formation_energy_meV": [-75, 0, 59], "mean_distance_from_B_to_its_3_nearest_Si_Å": [2.025, 2.036, 2.047], "mean_distance_from_Zn_to_its_3_nearest_Si_Å": [2.393, 2.397, 2.404]}, "charge_-1": {"change_in_formation_energy_meV": [-76, 0, 63], "mean_distance_from_Zn_to_its_3_nearest_Si_Å": [2.339, 2.345, 2.353], "mean_distance_from_B_to_its_3_nearest_Si_Å": [2.026, 2.037, 2.047]}, "charge_-2": {"change_in_formation_energy_meV": [-123, 0, 111], "mean_distance_from_Zn_to_its_3_nearest_Si_Å": [2.384, 2.395, 2.405], "mean_distance_from_B_to_its_3_nearest_Si_Å": [2.02, 2.031, 2.042]}, "(0/-1)_above_the_valence_band_eV": [0.24, 0.242, 0.246], "(-1/-2)_above_the_valence_band_eV": [0.777, 0.824, 0.872]}, "biaxial_strain_on_(0 0 1)_unless_another_is_named": {"strain_%": [-2.0, -1.0, 0.0, 1.0, 2.0], "stress_GPa": [-3.92, -1.9, 0.0, 1.8, 3.49], "volume_change_per_unit_strain": 1.26, "band_gap_eV": [0.89, 1.015, 1.136, 0.965, 0.799], "rise_of_the_valence_top_beyond_its_mean_slope_meV": [97, 46, 0, 86, 169], "what_spin–orbit_coupling_would_add_to_that_rise_meV": [0, 0, 0, -14, -16], "charge_0": {"plane": ["(0 1 0)", "(0 1 0)", null, "(0 0 1)", "(0 0 1)"], "change_in_formation_energy_meV": [-295, -114, 0, 8, -3], "mean_distance_from_B_to_its_3_nearest_Si_Å": [2.019, 2.027, 2.036, 2.045, 2.054], "mean_distance_from_Zn_to_its_3_nearest_Si_Å": [2.41, 2.394, 2.397, 2.404, 2.412]}, "charge_-1": {"change_in_formation_energy_meV": [-282, -120, 0, -41, -101], "mean_distance_from_Zn_to_its_3_nearest_Si_Å": [2.341, 2.341, 2.345, 2.352, 2.361], "mean_distance_from_B_to_its_3_nearest_Si_Å": [2.018, 2.027, 2.037, 2.045, 2.055]}, "charge_-2": {"change_in_formation_energy_meV": [-438, -202, 0, -84, -180], "mean_distance_from_Zn_to_its_3_nearest_Si_Å": [2.38, 2.387, 2.395, 2.404, 2.414], "mean_distance_from_B_to_its_3_nearest_Si_Å": [2.013, 2.022, 2.031, 2.04, 2.049]}, "(0/-1)_above_the_valence_band_eV": [0.255, 0.236, 0.242, 0.193, 0.144], "(-1/-2)_above_the_valence_band_eV": [0.668, 0.742, 0.824, 0.781, 0.745]}, "uniaxial_stress_along_[1 1 0]_unless_another_is_named": {"strain_%": [-1.0, 0.0, 1.0], "stress_GPa": [-1.76, 0.0, 1.7], "volume_change_per_unit_strain": 0.59, "band_gap_eV": [1.027, 1.136, 1.048], "rise_of_the_valence_top_beyond_its_mean_slope_meV": [74, 0, 40], "what_spin–orbit_coupling_would_add_to_that_rise_meV": [-13, 0, -5], "charge_0": {"direction": ["[1 0 -1]", null, "[1 1 0]"], "change_in_formation_energy_meV": [-65, 0, -21], "mean_distance_from_B_to_its_3_nearest_Si_Å": [2.03, 2.036, 2.042], "mean_distance_from_Zn_to_its_3_nearest_Si_Å": [2.386, 2.397, 2.404]}, "charge_-1": {"direction": ["[1 -1 0]", null, "[1 1 0]"], "change_in_formation_energy_meV": [-132, 0, -30], "mean_distance_from_Zn_to_its_3_nearest_Si_Å": [2.347, 2.345, 2.352], "mean_distance_from_B_to_its_3_nearest_Si_Å": [2.034, 2.037, 2.042]}, "charge_-2": {"direction": ["[1 -1 0]", null, "[1 1 0]"], "change_in_formation_energy_meV": [-216, 0, -49], "mean_distance_from_Zn_to_its_3_nearest_Si_Å": [2.393, 2.395, 2.4], "mean_distance_from_B_to_its_3_nearest_Si_Å": [2.028, 2.031, 2.037]}, "(0/-1)_above_the_valence_band_eV": [0.175, 0.242, 0.233], "(-1/-2)_above_the_valence_band_eV": [0.74, 0.824, 0.805]}}, "run_times": ["r²SCAN relaxation and search for lower states of the perfect supercell, in the DFT code (256 atoms): 158 s on 16 vCPUs (AMD EPYC).", "r²SCAN relaxation, in the DFT code, 2 runs (256 atoms): 802 to 1,660 s each on 8 vCPUs (Intel Xeon).", "HSE06 relaxation and search for lower states of the perfect supercell, in the DFT code (256 atoms): 30 s on one H200.", "HSE06 relaxation, in the DFT code, 2 runs (256 atoms): 23 to 74 s each on one H100.", "HSE06 relaxation and search for lower states, in the DFT code, 3 runs (256 atoms): 39 to 51 s each on one H100.", "HSE06 relaxations and searches for lower states under strain of the perfect supercell, in the DFT code, 3 runs (256 atoms): 59 to 105 s each on one H100.", "HSE06 relaxations and searches for lower states under strain of the perfect supercell, in the DFT code, 3 runs (256 atoms): 56 to 65 s each on one H200.", "HSE06 relaxations and searches for lower states under strain, in the DFT code, 3 runs (256 atoms): 260 to 311 s each on one H100.", "DD-r²SCAN relaxation and search for lower states of the perfect supercell, in the DFT code (256 atoms): 47 s on one H200.", "DD-r²SCAN relaxation and search for lower states, in the DFT code, 3 runs (256 atoms): 52 to 73 s each on one H100.", "r²SCAN relaxation and search for lower states, in the DFT code, 3 runs (256 atoms): 294 to 660 s each on 16 vCPUs (AMD EPYC 9755, Intel Xeon)."]}